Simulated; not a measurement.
{"material": "P-4m2 Si₃Ge(110) [diamond structure (100)] on Fm-3m CdO(100)", "family": "junctions of semiconductors and insulators", "design": {"substrate": "CdO", "film": "Si3Ge", "fit": 1}, "method": "One abrupt interface between two stoichiometric slabs in vacuum, at 0 K, with the film strained to the substrate. Indices are on the axes of each space group's standard setting. Each crystal was relaxed beforehand in r²SCAN+rVV10 in VASP. The learned potential PET-MAD ranked its faces and endings, and with D3 chose the arrangement, and but for magnetic metals and some other magnets set the film's thinning and inner displacements and each slab's far face, which DFT holds as they are. r²SCAN+rVV10 in our DFT code (PAW, 480 eV, dipole correction) relaxed up to 6 Å on each side of the interface, and the same atoms of each slab alone, for up to three pairs of endings. The values are those of the pair with the highest work of separation less the cost of its two cuts, which is the potential's less what the bare slabs gain in DFT. That pair's bare film is then compared, by its shape, with a table, made once beforehand, of the substrates that this library's calculations relaxed for the same cut of its face. Here the most like of them lies clearly above the lowest in a cell that tiles this one, of those with no more paired anions. So the film is also started from that lowest slab, strained to fit, and relaxed and run in the same way as the search's. It ends 0.42 J/m² lower, so the work of separation, the film's bare levels and the dipole are that film's. The field that carries the film's band edges to the interface in the joined cell is still fitted with the search's own film. Band edges are those of the unstrained bulk crystals in HSE06, plus any spin–orbit shift, lined up by the atoms' potentials in each slab's middle, and followed to the interface along any field there. The spin–orbit shifts of CdO are HSE06's own, on that build. They're how far the whole zone's edges move, against the mean potential, when the coupling is turned on. The spin–orbit shifts of Si₃Ge are from r²SCAN in VASP.", "check_against_measurements": {"summary": "The valence offsets were compared with published measurements on 103 pairs, whatever face was measured, and the conduction offsets on 40, many of them derived from measured gaps. They were 0.91 and 0.93 eV off (root mean square). Half of the valence offsets were within 0.38 eV, but 19 missed by over 1 eV, and the worst by 3.9 eV. Sorted afterwards, those with a face that is said to be made neutral by a partly filled plane, or with a warning of a field, did no better than predicting no change, and those with a gap of over 6 eV were about 1.2 eV off. The work and the dipole are unchecked. About a fifth of the library was added after this comparison: most of its magnets, ordered alloys and semimetals, every crystal of over 24 atoms, and those with Pr, Nd or a noble gas.", "properties": {"valence offset": {"bar": "missed, with a mean error in a change of 0.92 eV, against a bar of 0.35 and 1.76 for predicting no change", "least_change_taken_as_resolved": "0.95 eV"}, "conduction offset": {"bar": "missed, with a mean error in a change of 0.70 eV, against a bar of 0.35 and 1.42 for predicting no change", "least_change_taken_as_resolved": "0.95 eV"}}}, "known_limit": "Our DFT code often warns that a k-mesh, which is shifted off Γ, lacks the crystal's symmetry. For 107 bulk crystals with that warning, the HSE06 gaps were within 0.1 eV of VASP's. Its effect on the slabs is untested.", "warnings": ["Under this face, Si₃Ge's ordered cell has planes with unlike shares of Si and Ge, where a random alloy's are alike. So its bare levels and the values belong to this ordering and ending, and needn't be the alloy's.", "Si₃Ge is a small ordered cell, which stands for a crystal whose mixed atoms are usually disordered. Its gap and band edges may differ from a random one's by a few tenths of an eV.", "Nothing tests how far the two crystals would react in time, or whether this interface could be grown. Other faces, endings or oxygen contents can give very different values."], "caution": "Some of these results are doubtful; see the notes after them.", "substrate": {"formula": "CdO", "space_group": "Fm-3m", "lattice_lengths_A": [4.706, 4.706, 4.706], "face": "(100)", "cells_in_the_ending": 1, "outer_planes_before_relaxing": "CdO, CdO at 2.4 Å", "on_the_relaxed_bare_face": "each element's outermost atom lies at a depth of 0.0 Å for O and 0.0 Å for Cd", "hse06_gap_eV": 0.88, "r2scan_rvv10_gap_without_spin_orbit_coupling_eV": 0.06, "spin_orbit_coupling_included": true, "bare_ionisation_energy_eV": 5.72, "bare_electron_affinity_eV": 4.84}, "film": {"formula": "Si3Ge", "space_group": "P-4m2", "lattice_lengths_A": [3.868, 3.868, 5.496], "face": "(110)", "cells_in_the_ending": 1, "outer_planes_before_relaxing": "Si, SiGe at 1.4 Å, Si₂ at 2.7 Å (the cut goes through a plane of Si₂, and leaves it partly filled, with Si)", "on_the_relaxed_bare_face": "each element's outermost atom lies at a depth of 0.0 Å for Ge and 1.0 Å for Si", "note": "The lattice lengths are the unstrained crystal's, and the bare levels the strained film's.", "hse06_gap_eV": 0.82, "r2scan_rvv10_gap_without_spin_orbit_coupling_eV": 0.47, "spin_orbit_coupling_included": true, "bare_ionisation_energy_eV": 4.81, "bare_electron_affinity_eV": 3.99}, "fit": "2 cells of Si₃Ge(110) on 5 of CdO(100), with [1-11] along [01-3], in 55.4 Å² and 180 atoms; the film is strained by −3.8% and −4.3% in the plane and +3.6% along its normal", "values": {"valence_offset_eV": null, "conduction_offset_eV": null, "work_of_separation_J_per_m2": null, "shortest_distance_across_A": 1.67, "interface_dipole_eV": null, "alignment": null}, "standard_errors": {"valence_offset_eV": null, "conduction_offset_eV": null, "interface_dipole_eV": null}, "definitions": {"valence_offset_eV": "The film's valence edge less the substrate's.", "conduction_offset_eV": "The film's conduction edge less the substrate's.", "work_of_separation_J_per_m2": "The energy to part the interface into two relaxed slabs, with the film still strained.", "shortest_distance_across_A": "The shortest distance between an atom of the substrate and one of the film.", "interface_dipole_eV": "How far joining raises the film's levels against the substrate's, from where a common vacuum level puts them.", "standard_errors": "Rough allowances for tied endings, a field in a slab, charge in r²SCAN's bands or a semimetal's gap on the k-mesh. They aren't statistical, and leave out the method's own error."}, "search": ["CdO ends, before relaxing and in one cell of its face, in CdO, CdO at 2.4 Å", "Si₃Ge ends, before relaxing and in one cell of its face, in Si, SiGe at 1.4 Å, Si₂ at 2.7 Å (the cut goes through a plane of Si₂, and leaves it partly filled, with Si)", "Si₃Ge's indices are on its ordered cell's axes, and its (110) is the (100) face of its parent diamond structure", "the far face of Si₃Ge, away from the interface, is capped with hydrogen, which the count of atoms includes"], "other_endings": [], "bonding": "shortest distance across 1.67 Å (Si–O, the film's atom first); contacts within 1.17 times their covalent radii and 0.7 Å of both atoms' shortest: Si–O 3.6 per nm² at 1.67 Å, Si–Cd 1.8 per nm² at 2.65 Å, Ge–Cd 1.8 per nm² at 2.74 Å", "structure": {"cell_A": [[3.327, 6.655, 0.0], [-6.655, 3.327, 0.0], [0.0, 0.0, 64.0]], "symbols": "Cd O Cd O Cd O Cd O Cd O Cd O Cd O Cd O Cd O Cd O Cd O Cd O Cd O Cd O Cd O Cd O Cd O Cd O Cd O Cd O Cd O Cd O Cd O Cd O Cd O Cd O Cd O Cd O Cd O Cd O Cd O Cd O Cd O Cd O Cd O Cd O Cd O Cd O Cd O Cd O Cd O Cd O Cd O Cd O Cd O Cd O Cd O Cd O Cd O Cd O Si Ge Si Si Si Ge Si Si Si Ge Si Si Si Ge Si Si Si Ge Si Si Si Ge Si Si Si Ge Si Si Si Ge Si Si Si Ge Si Si H H H H Si Ge Si Si Si Ge Si Si Si Ge Si Si Si Ge Si Si Si Ge Si Si Si Ge Si Si Si Ge Si Si Si Ge Si Si Si Ge Si Si H H H H", "substrate_atoms": 100, "positions_from_the_learned_potential_A": [[-1.66, 4.99, 7.48], [-3.33, 3.33, 7.47], [-3.33, 3.33, 9.8], [-1.67, 4.99, 9.81], [-1.66, 4.99, 12.14], [-3.33, 3.33, 12.14], [-3.33, 3.33, 14.49], [-1.66, 4.99, 14.49], [-1.66, 4.99, 16.85], [-3.33, 3.33, 16.85], [-3.33, 3.33, 19.2], [-1.66, 4.99, 19.2], [-1.66, 4.99, 21.55], [-3.33, 3.33, 21.55], [-3.33, 3.33, 23.91], [-1.66, 4.99, 23.91], [-1.68, 5.0, 26.2], [-3.3, 3.42, 26.5], [-3.28, 3.15, 28.78], [-1.49, 4.97, 29.26], [-1.66, 8.32, 7.48], [-3.33, 6.65, 7.47], [-3.33, 6.65, 9.8], [-1.67, 8.32, 9.81], [-1.66, 8.32, 12.14], [-3.33, 6.65, 12.14], [-3.33, 6.65, 14.49], [-1.66, 8.32, 14.49], [-1.66, 8.32, 16.85], [-3.33, 6.65, 16.85], [-3.33, 6.65, 19.2], [-1.66, 8.32, 19.2], [-1.66, 8.32, 21.55], [-3.33, 6.65, 21.55], [-3.33, 6.65, 23.91], [-1.66, 8.32, 23.91], [-1.67, 8.32, 26.22], [-3.35, 6.56, 26.51], [-3.38, 6.83, 28.82], [-1.67, 8.32, 28.51], [-4.99, 4.99, 7.48], [-3.33, 9.98, 7.47], [3.32, 6.65, 9.8], [-5.0, 4.99, 9.81], [-4.99, 4.99, 12.14], [0.0, 0.0, 12.14], [0.0, 0.0, 14.49], [-4.99, 4.99, 14.49], [-4.99, 4.99, 16.85], [0.0, 0.0, 16.85], [0.0, 0.0, 19.2], [-4.99, 4.99, 19.2], [-4.99, 4.99, 21.55], [0.0, 0.0, 21.55], [0.0, 0.0, 23.91], [-4.99, 4.99, 23.91], [-4.97, 4.99, 26.21], [-6.59, 3.36, 26.26], [3.25, 6.56, 28.52], [-5.15, 5.09, 29.23], [1.66, 4.99, 7.48], [-0.0, 3.33, 7.47], [-0.0, 3.33, 9.8], [1.66, 4.99, 9.81], [1.66, 4.99, 12.14], [-0.0, 3.33, 12.14], [-0.0, 3.33, 14.49], [1.66, 4.99, 14.49], [1.66, 4.99, 16.85], [-0.0, 3.33, 16.85], [-0.0, 3.33, 19.2], [1.66, 4.99, 19.2], [1.66, 4.99, 21.55], [-0.0, 3.33, 21.55], [-0.0, 3.33, 23.91], [1.66, 4.99, 23.91], [1.68, 4.97, 26.18], [-0.0, 3.33, 26.28], [-0.02, 3.35, 28.55], [1.57, 5.02, 28.44], [-1.66, 1.66, 7.48], [-0.0, 6.65, 7.47], [-0.0, 6.65, 9.8], [-1.67, 1.66, 9.81], [-1.66, 1.66, 12.14], [-0.0, 6.65, 12.14], [-0.0, 6.65, 14.49], [-1.66, 1.66, 14.49], [-1.66, 1.66, 16.85], [-0.0, 6.65, 16.85], [-0.0, 6.65, 19.2], [-1.66, 1.66, 19.2], [-1.66, 1.66, 21.55], [-0.0, 6.65, 21.55], [-0.0, 6.65, 23.91], [-1.66, 1.66, 23.91], [-1.67, 1.68, 26.18], [-0.06, 6.63, 26.25], [0.08, 6.76, 28.5], [-1.56, 1.63, 28.44], [1.69, 6.79, 55.66], [-4.1, 3.47, 54.24], [-0.83, 1.68, 54.18], [-2.45, 2.59, 52.82], [-5.82, 4.19, 52.82], [0.02, 7.55, 51.42], [-1.63, 4.21, 51.4], [1.71, 6.72, 50.0], [-0.0, 3.38, 49.99], [-4.14, 3.38, 48.57], [-0.81, 1.72, 48.59], [-2.44, 2.54, 47.16], [-5.84, 4.22, 47.16], [0.02, 7.54, 45.73], [-1.64, 4.22, 45.76], [1.72, 6.7, 44.33], [-0.01, 3.39, 44.33], [-4.14, 3.38, 42.9], [-0.81, 1.72, 42.93], [-2.44, 2.54, 41.5], [-5.84, 4.22, 41.5], [0.02, 7.54, 40.07], [-1.64, 4.22, 40.09], [1.72, 6.7, 38.66], [-0.01, 3.39, 38.66], [-4.14, 3.38, 37.23], [-0.81, 1.72, 37.26], [-2.45, 2.55, 35.81], [-5.84, 4.2, 35.84], [0.01, 7.52, 34.38], [-1.65, 4.25, 34.44], [1.74, 6.73, 32.95], [0.0, 3.42, 33.04], [-3.76, 3.17, 31.49], [-0.97, 1.88, 31.58], [-5.53, 4.58, 30.75], [0.6, 7.34, 56.51], [2.76, 6.25, 56.53], [-4.58, 2.4, 55.21], [-0.27, 2.71, 55.09], [-3.31, 5.13, 55.66], [0.89, 5.13, 54.24], [-2.49, 6.68, 54.18], [-4.12, 7.58, 52.82], [-0.83, 5.85, 52.82], [-4.97, 5.88, 51.42], [-3.3, 9.2, 51.4], [-3.28, 5.06, 50.0], [-1.67, 8.37, 49.99], [0.86, 5.05, 48.57], [-2.47, 6.71, 48.59], [-4.1, 7.54, 47.16], [-0.85, 5.89, 47.16], [-4.97, 5.88, 45.73], [-3.31, 9.21, 45.76], [-3.27, 5.04, 44.33], [-1.68, 8.38, 44.33], [0.86, 5.05, 42.9], [-2.47, 6.71, 42.93], [-4.1, 7.54, 41.5], [-0.85, 5.89, 41.5], [-4.97, 5.88, 40.07], [-3.31, 9.21, 40.09], [-3.27, 5.04, 38.66], [-1.68, 8.38, 38.66], [0.86, 5.05, 37.23], [-2.47, 6.71, 37.26], [-4.09, 7.54, 35.81], [-0.84, 5.89, 35.84], [-4.97, 5.84, 34.43], [-3.28, 9.22, 34.39], [-3.28, 5.04, 32.94], [-1.67, 8.36, 32.93], [1.1, 4.91, 31.52], [-2.84, 6.87, 31.53], [-1.1, 5.53, 30.77], [-4.4, 5.67, 56.51], [-2.23, 4.59, 56.53], [0.42, 4.07, 55.21], [-1.93, 7.7, 55.09]], "relaxed_positions_A": [[-1.66, 4.99, 7.48], [-3.33, 3.33, 7.47], [-3.33, 3.33, 9.8], [-1.67, 4.99, 9.81], [-1.66, 4.99, 12.14], [-3.33, 3.33, 12.14], [-3.33, 3.33, 14.49], [-1.66, 4.99, 14.49], [-1.66, 4.99, 16.85], [-3.33, 3.33, 16.85], [-3.33, 3.33, 19.2], [-1.66, 4.99, 19.2], [-1.66, 4.99, 21.55], [-3.33, 3.33, 21.55], [-3.33, 3.33, 23.91], [-1.66, 4.99, 23.91], [-1.66, 5.01, 26.23], [-3.28, 3.43, 26.42], [-3.23, 3.2, 28.79], [-1.5, 4.83, 29.28], [-1.66, 8.32, 7.48], [-3.33, 6.65, 7.47], [-3.33, 6.65, 9.8], [-1.67, 8.32, 9.81], [-1.66, 8.32, 12.14], [-3.33, 6.65, 12.14], [-3.33, 6.65, 14.49], [-1.66, 8.32, 14.49], [-1.66, 8.32, 16.85], [-3.33, 6.65, 16.85], [-3.33, 6.65, 19.2], [-1.66, 8.32, 19.2], [-1.66, 8.32, 21.55], [-3.33, 6.65, 21.55], [-3.33, 6.65, 23.91], [-1.66, 8.32, 23.91], [-1.64, 8.32, 26.23], [-3.33, 6.57, 26.49], [-3.32, 6.86, 28.84], [-1.59, 8.35, 28.46], [-4.99, 4.99, 7.48], [-3.33, 9.98, 7.47], [3.32, 6.65, 9.8], [-5.0, 4.99, 9.81], [-4.99, 4.99, 12.14], [0.0, 0.0, 12.14], [0.0, 0.0, 14.49], [-4.99, 4.99, 14.49], [-4.99, 4.99, 16.85], [0.0, 0.0, 16.85], [0.0, 0.0, 19.2], [-4.99, 4.99, 19.2], [-4.99, 4.99, 21.55], [0.0, 0.0, 21.55], [0.0, 0.0, 23.91], [-4.99, 4.99, 23.91], [-4.95, 5.0, 26.22], [-6.57, 3.38, 26.23], [3.3, 6.59, 28.52], [-5.13, 5.02, 29.19], [1.66, 4.99, 7.48], [-0.0, 3.33, 7.47], [-0.0, 3.33, 9.8], [1.66, 4.99, 9.81], [1.66, 4.99, 12.14], [0.0, 3.33, 12.14], [0.0, 3.33, 14.49], [1.66, 4.99, 14.49], [1.66, 4.99, 16.85], [0.0, 3.33, 16.85], [0.0, 3.33, 19.2], [1.66, 4.99, 19.2], [1.66, 4.99, 21.55], [0.0, 3.33, 21.55], [0.0, 3.33, 23.91], [1.66, 4.99, 23.91], [1.7, 4.99, 26.19], [0.03, 3.34, 26.27], [0.06, 3.35, 28.57], [1.63, 5.07, 28.41], [-1.66, 1.66, 7.48], [-0.0, 6.65, 7.47], [-0.0, 6.65, 9.8], [-1.67, 1.66, 9.81], [-1.66, 1.66, 12.14], [0.0, 6.65, 12.14], [0.0, 6.65, 14.49], [-1.66, 1.66, 14.49], [-1.66, 1.66, 16.85], [0.0, 6.65, 16.85], [0.0, 6.65, 19.2], [-1.66, 1.66, 19.2], [-1.66, 1.66, 21.55], [0.0, 6.65, 21.55], [0.0, 6.65, 23.91], [-1.66, 1.66, 23.91], [-1.66, 1.69, 26.19], [-0.04, 6.62, 26.24], [0.11, 6.77, 28.56], [-1.55, 1.66, 28.41], [1.54, 6.77, 55.55], [-4.24, 3.45, 54.13], [-0.97, 1.66, 54.08], [-2.6, 2.56, 52.71], [-5.96, 4.16, 52.71], [-0.13, 7.52, 51.31], [-1.78, 4.19, 51.29], [1.57, 6.7, 49.89], [-0.15, 3.35, 49.88], [-4.28, 3.36, 48.46], [-0.95, 1.7, 48.48], [-2.58, 2.52, 47.05], [-5.98, 4.2, 47.05], [-0.12, 7.52, 45.62], [-1.79, 4.19, 45.65], [1.58, 6.68, 44.22], [-0.16, 3.37, 44.22], [-4.28, 3.36, 42.79], [-0.95, 1.7, 42.82], [-2.58, 2.52, 41.39], [-5.98, 4.2, 41.39], [-0.12, 7.52, 39.96], [-1.79, 4.19, 39.98], [1.58, 6.68, 38.55], [-0.16, 3.37, 38.55], [-4.28, 3.36, 37.12], [-0.95, 1.7, 37.15], [-2.6, 2.51, 35.7], [-5.97, 4.21, 35.73], [-0.1, 7.45, 34.27], [-1.83, 4.23, 34.35], [1.6, 6.63, 32.85], [-0.23, 3.44, 32.89], [-3.83, 3.04, 31.46], [-1.05, 1.77, 31.48], [-5.46, 4.66, 30.79], [0.45, 7.31, 56.4], [2.62, 6.22, 56.42], [-4.72, 2.38, 55.1], [-0.41, 2.69, 54.98], [-3.45, 5.1, 55.55], [0.75, 5.11, 54.13], [-2.64, 6.65, 54.08], [-4.26, 7.55, 52.71], [-0.97, 5.83, 52.71], [-5.12, 5.86, 51.31], [-3.44, 9.18, 51.29], [-3.42, 5.03, 49.89], [-1.81, 8.34, 49.88], [0.71, 5.02, 48.46], [-2.62, 6.69, 48.48], [-4.25, 7.51, 47.05], [-0.99, 5.86, 47.05], [-5.11, 5.85, 45.62], [-3.45, 9.18, 45.65], [-3.41, 5.02, 44.22], [-1.82, 8.36, 44.22], [0.71, 5.02, 42.79], [-2.62, 6.69, 42.82], [-4.25, 7.51, 41.39], [-0.99, 5.86, 41.39], [-5.11, 5.85, 39.96], [-3.45, 9.18, 39.98], [-3.41, 5.02, 38.55], [-1.82, 8.36, 38.55], [0.71, 5.02, 37.12], [-2.62, 6.69, 37.15], [-4.24, 7.53, 35.7], [-0.99, 5.85, 35.74], [-5.15, 5.87, 34.28], [-3.41, 9.21, 34.31], [-3.48, 5.0, 32.85], [-1.81, 8.32, 32.89], [1.15, 4.78, 31.36], [-2.85, 6.79, 31.45], [-1.08, 5.42, 30.79], [-4.54, 5.65, 56.4], [-2.37, 4.56, 56.42], [0.27, 4.04, 55.1], [-2.08, 7.68, 54.98]], "largest_force_eV_per_A": 0.068}, "notes_on_the_results": {"warnings": ["The slab of CdO carries a field. The values are less sure for that.", "Alone, the slab of Si₃Ge has states deep in its gap, as a face that isn't fully reconstructed does. Its bare levels, the dipole and the work may therefore be far from a real surface's, and so may the line-up where the crystals hardly bond.", "Alone, the slab of Si₃Ge has rearranged, moving an atom of Si by 3.0 Å. Its bare levels are that slab's, and the work is measured against it.", "The joined cell is the search's own, and wasn't started again from the lower bare film, so it may not be the lowest. A lower one would have a higher work, and could have another line-up and dipole.", "The comparison with measurements had each search's own bare slabs and joined cell, so it doesn't test a work that is found this way.", "The comparison with measurements had no search of the whole zone, and took every spin–orbit shift from r²SCAN, so it doesn't test how the edges of CdO are found here."], "why_null": "Values of valence_offset_eV, conduction_offset_eV, interface_dipole_eV, alignment and work_of_separation_J_per_m2 that aren't known to be sound are left out."}, "run_times": ["structure search with the learned potential PET-MAD and D3 (180 atoms): 210 s on 16 vCPUs (Intel Xeon).", "r²SCAN+rVV10 potentials and edges of a bulk crystal in our DFT code, 2 runs (2 to 4 atoms): 4 to 6 s each on 16 vCPUs (AMD EPYC).", "HSE06 band edges of a bulk crystal in our DFT code, 2 runs (2 to 4 atoms): 5 to 7 s each on 16 vCPUs (AMD EPYC).", "r²SCAN+rVV10 relaxation of a slab in our DFT code, 3 runs (80 to 180 atoms): 42 to 1,150 s each on 16 vCPUs (AMD EPYC).", "r²SCAN+rVV10 single point of a slab in our DFT code, 3 runs (80 to 180 atoms): 49 to 424 s each on 16 vCPUs (AMD EPYC, Intel Xeon).", "r²SCAN+rVV10 relaxation of the film that starts from the table's slab in our DFT code (80 atoms): 344 s on 16 vCPUs (Intel Xeon).", "r²SCAN+rVV10 single point of the film that starts from the table's slab in our DFT code (80 atoms): 78 s on 16 vCPUs (Intel Xeon).", "HSE06 band edges of CdO, at listed points and over the zone, in our DFT code (2 atoms): 8 s on 16 vCPUs (AMD EPYC).", "HSE06 band edges of CdO over the zone, without and with spin–orbit coupling, each started from r²SCAN, in our DFT code (2 atoms): 44 s on 16 vCPUs (Intel Xeon).", "HSE06 band edges of Si₃Ge, at listed points and over the zone, in our DFT code (4 atoms): 11 s on 16 vCPUs (AMD EPYC)."]}